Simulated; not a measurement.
{"formula": "Sn2GeS4", "space_group": "P2_1/c", "property": "effective masses", "method": {"name": "r²SCAN+rVV10 without spin–orbit coupling or phonons, as the bare bands' conductivity masses, averaged over each edge's carriers at 300 K", "program": "The DFT code and BoltzTraP2 26.3.1", "known_error": "In our tests against HSE06 with spin–orbit coupling, r²SCAN's mean masses were 8% off for the electrons of 12 semiconductors and 13% off for the holes of nine, which were mostly too light."}, "notes": ["The layers lie in the bc plane.", "A carrier's mass is the harmonic mean over directions.", "The distance to the next band is the least at one k-point, among the states within 0.1 eV of the edge.", "Coordinates of k are in the reciprocal axes of the conventional cell.", "The remaining notes are on the crystal's structure and ground state.", "The gap in r²SCAN+rVV10 is typically 20 to 30% too narrow, by our tests."], "values": {"electron_mass_mₑ": 0.57, "electron_masses_by_direction_mₑ": {"at 10° from c": 0.31, "along b": 0.74, "at 10° from the normal to the bc plane": 1.3}, "electron_mass_within_layers_mₑ": 0.45, "electron_density_of_states_mass_mₑ": 0.68, "effective_density_of_conduction_states_at_300_K_per_cm3": 1.4e+19, "conduction_bottom_at": "Γ", "distance_to_the_next_conduction_band_eV": 0.42, "hole_mass_mₑ": 1.6, "hole_masses_by_direction_mₑ": {"at 12° from a": 1.1, "at 12° from the normal to the ab plane": 1.5, "along b": 2.7}, "hole_mass_within_layers_mₑ": 1.8, "hole_density_of_states_mass_mₑ": 2.3, "effective_density_of_valence_states_at_300_K_per_cm3": 8.7e+19, "valence_top_at": "near k = (0.43, 0, 0.15)", "distance_to_the_next_valence_band_eV": 0.04}, "structure": {"cell": {"a": 8.318, "b": 8.289, "c": 11.456, "beta": 117.79}, "sites": [["Sn", "4e", -0.0096, 0.2375, 0.1014], ["Sn", "4e", 0.4488, 0.6538, 0.6984], ["Ge", "4e", 0.2966, 0.216, 0.477], ["S", "4e", 0.0544, 0.1288, 0.9095], ["S", "4e", 0.248, 0.0331, 0.6008], ["S", "4e", 0.3046, 0.1191, 0.298], ["S", "4e", 0.4406, 0.6756, 0.3909]], "relaxed_in": "r²SCAN+rVV10", "starting_structure": "a guess, made by putting other elements into another crystal's structure, and relaxing or resizing it with learned potentials"}, "ground_state": {"method": "r²SCAN+rVV10", "program": "dft", "energy_above_hull_meV_per_atom": 22, "magnetic_order": "none"}, "run_times": {"this_property": ["r²SCAN+rVV10 single point with band energies, 7 runs (28 atoms, 18 k-points): from 7 s (bands at 1 k-point) to 97 s (bands at 320 k-points) on 16 vCPUs (AMD EPYC), summing to 5.2 min.", "BoltzTraP2, band interpolation and Boltzmann transport (28 atoms, 7 bands, 687 irreducible k-points): 10 s on 4 vCPUs (AMD EPYC).", "Together these used 84 vCPU-minutes."]}}